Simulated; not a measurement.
{"material": "C2/m NbAs₂(20-1) on Fm-3m MgO(100)", "family": "metals on semiconductors and insulators", "design": {"substrate": "MgO", "film": "NbAs2", "fit": 1}, "method": "One abrupt interface between two stoichiometric slabs in vacuum, at 0 K, with the film strained to the substrate. Indices are on the axes of each space group's standard setting. Each crystal was relaxed beforehand in r²SCAN+rVV10 in VASP. The learned potential PET-MAD ranked its faces and endings, and with D3 chose the arrangement, and but for magnetic metals and some other magnets set the film's thinning and inner displacements and each slab's far face, which DFT holds as they are. r²SCAN+rVV10 in our DFT code (PAW, 480 eV, dipole correction) relaxed up to 6 Å on each side of the interface, and the same atoms of each slab alone, for up to three pairs of endings. The values are those of the pair with the highest work of separation less the cost of its two cuts, which is the potential's less what the bare slabs gain in DFT. Band edges are those of the unstrained bulk crystals in HSE06, plus any spin–orbit shift from r²SCAN in VASP, lined up by the atoms' potentials in each slab's middle, and followed to the interface along any field there.", "check_against_measurements": {"summary": "The barriers were compared with published measurements on 249 pairs, whatever face was measured and with a pair's two barriers related by its measured gap, and were 0.45 eV off for electrons and 0.53 for holes (root mean square), with the largest misses on wide gaps. Their differences between two substrates under one metal beat predicting none, though for electrons only narrowly without the gaps of over 5 eV, but those between two metals on one substrate didn't: they were 0.44 eV off against 0.38, though 70% of those measured at 0.2 eV or more had the right sign. The works were compared with those of 62 pairs, mostly from liquid drops on ceramics or glass and then raised by 28% (the median by which the solid metals' calculated surface energies exceed their liquids' measured surface tensions), and were 0.76 J/m² too high on average, most of all on nitrides, SiC and diamond, and their differences were worse than predicting none (1.04 against 0.54 J/m²). The dipole is unchecked. Where two metals' barriers were calculated to differ by 0.65 eV or more, the measured difference was typically a third of that, so a ranking of metals is the calculation's, and may not hold in real contacts. The 25 electron barriers that were calculated at 0.6 eV or less, with 1.5 eV or more for holes, were 0.5 eV too low on average. About a fifth of the library was added after this comparison: most of its magnets, ordered alloys and semimetals, every crystal of over 24 atoms, and those with Pr, Nd or a noble gas. Eleven electron barriers with those metals, seven of them Cr's, were then 0.77 eV off, or 0.43 without Cr on BN, which was 2.2 eV too low. Three more were stopped unfinished.", "properties": {"electron barrier": {"bar": "missed, with an error in a change of substrate of 0.63 eV, against a bar of 0.40 and 1.31 for predicting no change", "least_change_taken_as_resolved": "0.65 eV"}, "hole barrier": {"bar": "missed, with an error in a change of substrate of 0.80 eV, against a bar of 0.40 and 1.71 for predicting no change", "least_change_taken_as_resolved": "0.8 eV"}}, "failed": {"a barrier's change between two metals on one substrate": "an error of 0.44 eV, against a bar of 0.40 and 0.38 for predicting no change", "work of separation": "an error in a change of 1.04 J/m², against a bar of 0.45 and 0.54 for predicting no change"}}, "known_limit": "Against measurements of liquid metals on crystals with a gap, this method's works of separation did worse than predicting no change. They are those of ideal, clean faces, and can be many times the measured ones, above all on diamond, SiC and nitrides. Our DFT code often warns that a k-mesh, which is shifted off Γ, lacks the crystal's symmetry. For 107 bulk crystals with that warning, the HSE06 gaps were within 0.1 eV of VASP's. Its effect on the slabs is untested.", "warnings": ["Nothing tests how far the two crystals would react in time, or whether this interface could be grown. Other faces, endings or oxygen contents can give very different values."], "caution": "Some of these results are doubtful; see the notes after them.", "substrate": {"formula": "MgO", "space_group": "Fm-3m", "lattice_lengths_A": [4.185, 4.185, 4.185], "face": "(100)", "cells_in_the_ending": 1, "outer_planes_before_relaxing": "MgO, MgO at 2.1 Å", "on_the_relaxed_bare_face": "each element's outermost atom lies at a depth of 0.0 Å for O and 0.0 Å for Mg", "hse06_gap_eV": 6.69, "r2scan_rvv10_gap_without_spin_orbit_coupling_eV": 5.78, "spin_orbit_coupling_included": false, "bare_ionisation_energy_eV": 6.3, "bare_electron_affinity_eV": -0.39}, "film": {"formula": "NbAs2", "space_group": "C2/m", "lattice_lengths_A": [9.362, 3.405, 7.82], "face": "(20-1)", "cells_in_the_ending": 1, "outer_planes_before_relaxing": "As₂, Nb at 0.8 Å, Nb at 1.9 Å, As₂ at 2.6 Å", "on_the_relaxed_bare_face": "each element's outermost atom lies at a depth of 0.0 Å for As and 0.8 Å for Nb", "note": "The lattice lengths are the unstrained crystal's, and the bare levels the strained film's.", "bare_work_function_eV": 5.39}, "fit": "4 cells of NbAs₂(20-1) on 10 of MgO(100), with [010] along [01-3], in 87.6 Å² and 252 atoms; the film is strained by −2.8% and −3.5% in the plane and +1.7% along its normal", "values": {"electron_barrier_eV": 4.95, "hole_barrier_eV": 1.74, "work_of_separation_J_per_m2": 0.45, "shortest_distance_across_A": 3.09, "interface_dipole_eV": 0.83}, "standard_errors": {}, "definitions": {"electron_barrier_eV": "The substrate's conduction edge less the Fermi level.", "hole_barrier_eV": "The Fermi level less the substrate's valence edge.", "work_of_separation_J_per_m2": "The energy to part the interface into two relaxed slabs, with the film still strained.", "shortest_distance_across_A": "The shortest distance between an atom of the substrate and one of the film.", "interface_dipole_eV": "How far joining raises the film's levels against the substrate's, from where a common vacuum level puts them."}, "search": ["the learned potential PET-MAD, with D3's dispersion, relaxed 32 placings, and has a work of separation of 0.94 J/m² for this one", "MgO ends, before relaxing and in one cell of its face, in MgO, MgO at 2.1 Å", "NbAs₂ ends, before relaxing and in one cell of its face, in As₂, Nb at 0.8 Å, Nb at 1.9 Å, As₂ at 2.6 Å"], "other_endings": [], "bonding": "shortest distance across 3.09 Å (As–Mg, the film's atom first); contacts within 1.17 times their covalent radii and 0.7 Å of both atoms' shortest: none", "structure": {"cell_A": [[2.959, 5.918, 0.0], [-11.836, 5.918, 0.0], [0.0, 0.0, 46.08]], "symbols": "Mg O Mg O Mg O Mg O Mg O Mg O Mg O Mg O Mg O Mg O Mg O Mg O Mg O Mg O Mg O Mg O Mg O Mg O Mg O Mg O Mg O Mg O Mg O Mg O Mg O Mg O Mg O Mg O Mg O Mg O Mg O Mg O Mg O Mg O Mg O Mg O Mg O Mg O Mg O Mg O Mg O Mg O Mg O Mg O Mg O Mg O Mg O Mg O Mg O Mg O Mg O Mg O Mg O Mg O Mg O Mg O Mg O Mg O Mg O Mg O Mg O Mg O Mg O Mg O Mg O Mg O Mg O Mg O Mg O Mg O Mg O Mg O Mg O Mg O Mg O Mg O Mg O Mg O Mg O Mg O Mg O Mg O Mg O Mg O Mg O Mg O Mg O Mg O Mg O Mg O As As Nb Nb As As As As Nb Nb As As As As Nb Nb As As As As Nb Nb As As As As Nb Nb As As As As Nb Nb As As As As Nb Nb As As As As Nb Nb As As As As Nb Nb As As As As Nb Nb As As As As Nb Nb As As As As Nb Nb As As", "substrate_atoms": 180, "positions_from_the_learned_potential_A": [[-8.88, 5.92, 7.12], [-7.4, 7.4, 7.1], [-7.4, 7.4, 9.2], [-8.88, 5.92, 9.22], [-5.92, 8.88, 11.3], [-7.4, 7.4, 11.32], [-7.4, 7.4, 13.4], [-8.88, 8.88, 13.4], [-8.88, 5.92, 15.49], [-7.4, 7.4, 15.49], [-7.4, 7.4, 17.58], [-5.92, 5.92, 17.58], [-8.88, 5.92, 19.71], [-7.4, 7.4, 19.65], [-7.39, 7.39, 21.8], [-8.88, 5.91, 21.75], [-8.86, 5.9, 23.93], [-7.41, 7.37, 23.83], [-8.88, 8.88, 7.12], [-7.4, 10.36, 7.1], [-7.4, 10.36, 9.2], [-8.88, 8.88, 9.22], [-8.88, 5.92, 11.3], [-7.4, 10.36, 11.32], [-7.4, 10.36, 13.4], [2.96, 5.92, 13.4], [-8.88, 8.88, 15.49], [-7.4, 10.36, 15.49], [-7.4, 10.36, 17.58], [-5.92, 8.88, 17.58], [-8.88, 8.88, 19.71], [-7.4, 10.36, 19.65], [-7.39, 10.36, 21.82], [-8.88, 8.88, 21.76], [-8.87, 8.87, 23.89], [-7.41, 10.35, 23.9], [-2.96, 8.88, 7.12], [-4.44, 4.44, 7.1], [-4.44, 4.44, 9.2], [-2.96, 8.88, 9.22], [-2.96, 5.92, 11.3], [-4.44, 4.44, 11.32], [-4.44, 4.44, 13.4], [-5.92, 5.92, 13.4], [-2.96, 8.88, 15.49], [-4.44, 4.44, 15.49], [-4.44, 4.44, 17.58], [-2.96, 2.96, 17.58], [-2.96, 8.88, 19.7], [-4.44, 4.44, 19.65], [-4.44, 4.43, 21.78], [-2.96, 8.87, 21.73], [-2.96, 8.87, 23.91], [-4.42, 4.43, 23.83], [-5.92, 5.92, 7.12], [-4.44, 7.4, 7.1], [-4.44, 7.4, 9.2], [-5.92, 5.92, 9.22], [-2.96, 8.88, 11.3], [-4.44, 7.4, 11.32], [-4.44, 7.4, 13.4], [-5.92, 8.88, 13.4], [-5.92, 5.92, 15.49], [-4.44, 7.4, 15.49], [-4.44, 7.4, 17.58], [-2.96, 5.92, 17.58], [-5.92, 5.92, 19.7], [-4.44, 7.4, 19.65], [-4.45, 7.4, 21.79], [-5.92, 5.91, 21.74], [-5.91, 5.9, 23.92], [-4.44, 7.38, 23.83], [-5.92, 8.88, 7.12], [-7.4, 4.44, 7.1], [-7.4, 4.44, 9.2], [-5.92, 8.88, 9.22], [-5.92, 5.92, 11.3], [-7.4, 4.44, 11.32], [-7.4, 4.44, 13.4], [-8.88, 5.92, 13.4], [-5.92, 8.88, 15.49], [-7.4, 4.44, 15.49], [-7.4, 4.44, 17.58], [-2.96, 8.88, 17.58], [-5.92, 8.88, 19.7], [-7.4, 4.44, 19.65], [-7.4, 4.43, 21.8], [-5.93, 8.88, 21.75], [-5.91, 8.85, 23.96], [-7.38, 4.41, 23.83], [-2.96, 2.96, 7.12], [-1.48, 4.44, 7.1], [-1.48, 4.44, 9.2], [-2.96, 2.96, 9.22], [-0.0, 5.92, 11.3], [-1.48, 4.44, 11.32], [-1.48, 4.44, 13.4], [-2.96, 5.92, 13.4], [-2.96, 2.96, 15.49], [-1.48, 4.44, 15.49], [-1.48, 4.44, 17.58], [-0.0, 2.96, 17.58], [-2.95, 2.96, 19.7], [-1.47, 4.44, 19.65], [-1.47, 4.45, 21.78], [-2.95, 2.96, 21.74], [-2.94, 2.97, 23.87], [-1.48, 4.48, 23.81], [-2.96, 5.92, 7.12], [-1.48, 7.4, 7.1], [-1.48, 7.4, 9.2], [-2.96, 5.92, 9.22], [-2.96, 2.96, 11.3], [-1.48, 7.4, 11.32], [-1.48, 7.4, 13.4], [-2.96, 8.88, 13.4], [-2.96, 5.92, 15.49], [-1.48, 7.4, 15.49], [-1.48, 7.4, 17.58], [-0.0, 5.92, 17.58], [-2.96, 5.92, 19.69], [-1.48, 7.4, 19.65], [-1.47, 7.4, 21.79], [-2.96, 5.92, 21.73], [-2.96, 5.92, 23.83], [-1.49, 7.41, 23.82], [2.96, 5.92, 7.12], [-10.36, 7.4, 7.1], [-10.36, 7.4, 9.2], [2.96, 5.92, 9.22], [-8.88, 8.88, 11.3], [-10.36, 7.4, 11.32], [-10.36, 7.4, 13.4], [0.0, 2.96, 13.4], [0.0, 0.0, 15.49], [-10.36, 7.4, 15.49], [-10.36, 7.4, 17.58], [-8.88, 5.92, 17.58], [-11.83, 5.92, 19.71], [-10.35, 7.4, 19.66], [-10.35, 7.4, 21.82], [-11.83, 5.92, 21.76], [-0.0, 0.02, 23.94], [-10.34, 7.41, 23.87], [-0.0, 2.96, 7.12], [1.48, 4.44, 7.1], [1.48, 4.44, 9.2], [-0.0, 2.96, 9.22], [2.96, 5.92, 11.3], [1.48, 4.44, 11.32], [1.48, 4.44, 13.4], [0.0, 5.92, 13.4], [0.0, 2.96, 15.49], [1.48, 4.44, 15.49], [1.48, 4.44, 17.58], [-8.88, 8.88, 17.58], [0.01, 2.96, 19.7], [1.48, 4.44, 19.65], [1.48, 4.45, 21.82], [0.01, 2.96, 21.75], [-0.01, 2.98, 23.94], [1.47, 4.45, 23.88], [-0.0, 5.92, 7.12], [-1.48, 1.48, 7.1], [-1.48, 1.48, 9.2], [-0.0, 5.92, 9.22], [-0.0, 2.96, 11.3], [-1.48, 1.48, 11.32], [-1.48, 1.48, 13.4], [-2.96, 2.96, 13.4], [0.0, 5.92, 15.49], [-1.48, 1.48, 15.49], [-1.48, 1.48, 17.58], [2.96, 5.92, 17.58], [0.01, 5.92, 19.7], [-1.47, 1.48, 19.65], [-1.47, 1.48, 21.8], [0.01, 5.93, 21.74], [-0.01, 5.95, 23.95], [-1.47, 1.5, 23.83], [-8.16, 5.21, 38.98], [-4.75, 3.5, 38.82], [-4.23, 8.79, 38.14], [-3.0, 2.63, 36.99], [-2.51, 7.93, 36.38], [-7.18, 4.71, 36.17], [-6.48, 9.91, 34.28], [-3.04, 8.19, 34.06], [-6.98, 4.61, 33.44], [-1.29, 7.31, 32.3], [-5.23, 3.73, 31.67], [-5.48, 9.41, 31.45], [-1.08, 7.19, 29.59], [-5.76, 4.0, 29.35], [-5.24, 9.3, 28.73], [-4.01, 3.12, 27.66], [-3.46, 8.41, 26.88], [-8.26, 5.28, 26.78], [-1.51, 3.73, 38.98], [-9.93, 7.94, 38.82], [-0.53, 1.39, 38.14], [-8.18, 7.07, 36.99], [-10.64, 6.45, 36.38], [-0.52, 3.23, 36.17], [-2.78, 2.51, 34.28], [-11.18, 6.71, 34.06], [-0.32, 3.13, 33.44], [-9.43, 5.83, 32.3], [-10.41, 8.17, 31.67], [-1.78, 2.0, 31.46], [-9.21, 5.72, 29.58], [0.89, 2.5, 29.36], [-1.56, 1.87, 28.75], [-9.2, 7.57, 27.66], [0.19, 1.0, 26.92], [-1.61, 3.73, 26.76], [-6.68, 8.17, 38.98], [-3.27, 6.46, 38.82], [-5.71, 5.83, 38.14], [-1.52, 5.59, 36.99], [-3.99, 4.97, 36.38], [-5.7, 7.67, 36.17], [-7.96, 6.95, 34.28], [-4.52, 5.23, 34.06], [-5.5, 7.57, 33.44], [-2.77, 4.35, 32.3], [-3.75, 6.69, 31.67], [-6.96, 6.45, 31.45], [-2.56, 4.23, 29.59], [-4.29, 6.96, 29.36], [-6.73, 6.34, 28.72], [-2.54, 6.08, 27.67], [-4.95, 5.46, 26.87], [-6.74, 8.21, 26.76], [-0.03, 6.69, 38.98], [-8.45, 10.9, 38.82], [0.95, 4.35, 38.14], [-6.7, 10.03, 36.99], [-9.16, 9.41, 36.38], [0.96, 6.19, 36.17], [-1.3, 5.47, 34.28], [-9.7, 9.67, 34.06], [1.16, 6.09, 33.44], [-7.95, 8.79, 32.3], [-8.93, 11.12, 31.67], [-0.3, 4.97, 31.45], [-7.72, 8.68, 29.58], [2.38, 5.46, 29.35], [-0.09, 4.83, 28.73], [-7.72, 10.52, 27.62], [1.69, 3.95, 26.94], [-0.13, 6.7, 26.77]], "relaxed_positions_A": [[-8.88, 5.92, 7.12], [-7.4, 7.4, 7.1], [-7.4, 7.4, 9.2], [-8.88, 5.92, 9.22], [-5.92, 8.88, 11.3], [-7.4, 7.4, 11.32], [-7.4, 7.4, 13.4], [-8.88, 8.88, 13.4], [-8.88, 5.92, 15.49], [-7.4, 7.4, 15.49], [-7.4, 7.4, 17.58], [-5.92, 5.92, 17.58], [-8.88, 5.92, 19.69], [-7.4, 7.4, 19.69], [-7.4, 7.39, 21.79], [-8.88, 5.91, 21.79], [-8.87, 5.91, 23.89], [-7.4, 7.39, 23.9], [-8.88, 8.88, 7.12], [-7.4, 10.36, 7.1], [-7.4, 10.36, 9.2], [-8.88, 8.88, 9.22], [-8.88, 5.92, 11.3], [-7.4, 10.36, 11.32], [-7.4, 10.36, 13.4], [2.96, 5.92, 13.4], [-8.88, 8.88, 15.49], [-7.4, 10.36, 15.49], [-7.4, 10.36, 17.58], [-5.92, 8.88, 17.58], [-8.88, 8.88, 19.69], [-7.4, 10.36, 19.69], [-7.4, 10.36, 21.8], [-8.88, 8.88, 21.79], [-8.87, 8.88, 23.88], [-7.41, 10.36, 23.96], [-2.96, 8.88, 7.12], [-4.44, 4.44, 7.1], [-4.44, 4.44, 9.2], [-2.96, 8.88, 9.22], [-2.96, 5.92, 11.3], [-4.44, 4.44, 11.32], [-4.44, 4.44, 13.4], [-5.92, 5.92, 13.4], [-2.96, 8.88, 15.49], [-4.44, 4.44, 15.49], [-4.44, 4.44, 17.58], [-2.96, 2.96, 17.58], [-2.96, 8.88, 19.68], [-4.44, 4.44, 19.68], [-4.44, 4.43, 21.78], [-2.96, 8.88, 21.77], [-2.96, 8.87, 23.88], [-4.43, 4.42, 23.88], [-5.92, 5.92, 7.12], [-4.44, 7.4, 7.1], [-4.44, 7.4, 9.2], [-5.92, 5.92, 9.22], [-2.96, 8.88, 11.3], [-4.44, 7.4, 11.32], [-4.44, 7.4, 13.4], [-5.92, 8.88, 13.4], [-5.92, 5.92, 15.49], [-4.44, 7.4, 15.49], [-4.44, 7.4, 17.58], [-2.96, 5.92, 17.58], [-5.92, 5.92, 19.68], [-4.44, 7.4, 19.68], [-4.44, 7.4, 21.78], [-5.92, 5.91, 21.78], [-5.91, 5.91, 23.89], [-4.44, 7.39, 23.87], [-5.92, 8.88, 7.12], [-7.4, 4.44, 7.1], [-7.4, 4.44, 9.2], [-5.92, 8.88, 9.22], [-5.92, 5.92, 11.3], [-7.4, 4.44, 11.32], [-7.4, 4.44, 13.4], [-8.88, 5.92, 13.4], [-5.92, 8.88, 15.49], [-7.4, 4.44, 15.49], [-7.4, 4.44, 17.58], [-2.96, 8.88, 17.58], [-5.92, 8.88, 19.68], [-7.4, 4.44, 19.68], [-7.4, 4.43, 21.79], [-5.93, 8.88, 21.79], [-5.91, 8.86, 23.89], [-7.4, 4.43, 23.9], [-2.96, 2.96, 7.12], [-1.48, 4.44, 7.1], [-1.48, 4.44, 9.2], [-2.96, 2.96, 9.22], [-0.0, 5.92, 11.3], [-1.48, 4.44, 11.32], [-1.48, 4.44, 13.4], [-2.96, 5.92, 13.4], [-2.96, 2.96, 15.49], [-1.48, 4.44, 15.49], [-1.48, 4.44, 17.58], [0.0, 2.96, 17.58], [-2.96, 2.96, 19.68], [-1.48, 4.44, 19.68], [-1.47, 4.44, 21.78], [-2.95, 2.96, 21.77], [-2.96, 2.96, 23.85], [-1.48, 4.46, 23.88], [-2.96, 5.92, 7.12], [-1.48, 7.4, 7.1], [-1.48, 7.4, 9.2], [-2.96, 5.92, 9.22], [-2.96, 2.96, 11.3], [-1.48, 7.4, 11.32], [-1.48, 7.4, 13.4], [-2.96, 8.88, 13.4], [-2.96, 5.92, 15.49], [-1.48, 7.4, 15.49], [-1.48, 7.4, 17.58], [0.0, 5.92, 17.58], [-2.96, 5.92, 19.68], [-1.48, 7.4, 19.68], [-1.48, 7.4, 21.78], [-2.96, 5.92, 21.77], [-2.97, 5.92, 23.83], [-1.49, 7.4, 23.88], [2.96, 5.92, 7.12], [-10.36, 7.4, 7.1], [-10.36, 7.4, 9.2], [2.96, 5.92, 9.22], [-8.88, 8.88, 11.3], [-10.36, 7.4, 11.32], [-10.36, 7.4, 13.4], [0.0, 2.96, 13.4], [0.0, 0.0, 15.49], [-10.36, 7.4, 15.49], [-10.36, 7.4, 17.58], [-8.88, 5.92, 17.58], [-11.83, 5.92, 19.69], [-10.36, 7.4, 19.69], [-10.35, 7.4, 21.79], [-11.83, 5.92, 21.8], [-0.0, 0.01, 23.9], [-10.34, 7.4, 23.92], [-0.0, 2.96, 7.12], [1.48, 4.44, 7.1], [1.48, 4.44, 9.2], [-0.0, 2.96, 9.22], [2.96, 5.92, 11.3], [1.48, 4.44, 11.32], [1.48, 4.44, 13.4], [0.0, 5.92, 13.4], [0.0, 2.96, 15.49], [1.48, 4.44, 15.49], [1.48, 4.44, 17.58], [-8.88, 8.88, 17.58], [0.0, 2.96, 19.68], [1.48, 4.44, 19.69], [1.48, 4.44, 21.79], [0.01, 2.96, 21.79], [-0.01, 2.96, 23.89], [1.48, 4.44, 23.92], [-0.0, 5.92, 7.12], [-1.48, 1.48, 7.1], [-1.48, 1.48, 9.2], [-0.0, 5.92, 9.22], [-0.0, 2.96, 11.3], [-1.48, 1.48, 11.32], [-1.48, 1.48, 13.4], [-2.96, 2.96, 13.4], [0.0, 5.92, 15.49], [-1.48, 1.48, 15.49], [-1.48, 1.48, 17.58], [2.96, 5.92, 17.58], [0.0, 5.92, 19.68], [-1.47, 1.48, 19.68], [-1.48, 1.48, 21.78], [0.01, 5.92, 21.78], [-0.0, 5.94, 23.89], [-1.48, 1.5, 23.88], [-8.16, 5.2, 39.09], [-4.74, 3.5, 38.93], [-4.22, 8.78, 38.25], [-3.0, 2.62, 37.1], [-2.5, 7.92, 36.49], [-7.17, 4.71, 36.28], [-6.48, 9.9, 34.39], [-3.04, 8.18, 34.17], [-6.98, 4.6, 33.55], [-1.28, 7.3, 32.41], [-5.22, 3.72, 31.78], [-5.47, 9.4, 31.57], [-1.1, 7.21, 29.67], [-5.77, 4.0, 29.43], [-5.26, 9.29, 28.85], [-4.04, 3.13, 27.7], [-3.5, 8.42, 26.93], [-8.19, 5.22, 26.92], [-1.5, 3.72, 39.09], [-9.92, 7.93, 38.93], [-0.52, 1.39, 38.25], [-8.18, 7.06, 37.1], [-10.64, 6.44, 36.49], [-0.51, 3.23, 36.28], [-2.78, 2.51, 34.39], [-11.17, 6.7, 34.17], [-0.32, 3.12, 33.55], [-9.42, 5.82, 32.41], [-10.4, 8.16, 31.78], [-1.77, 1.99, 31.58], [-9.23, 5.73, 29.64], [0.89, 2.51, 29.42], [-1.58, 1.89, 28.87], [-9.21, 7.57, 27.69], [0.17, 1.01, 26.95], [-1.56, 3.73, 26.91], [-6.68, 8.16, 39.09], [-3.26, 6.46, 38.93], [-5.7, 5.82, 38.25], [-1.52, 5.58, 37.1], [-3.98, 4.96, 36.49], [-5.69, 7.67, 36.28], [-7.96, 6.94, 34.39], [-4.52, 5.22, 34.17], [-5.5, 7.56, 33.55], [-2.76, 4.34, 32.41], [-3.75, 6.68, 31.78], [-6.95, 6.44, 31.57], [-2.58, 4.25, 29.66], [-4.3, 6.96, 29.45], [-6.73, 6.34, 28.86], [-2.56, 6.1, 27.73], [-4.97, 5.48, 26.9], [-6.71, 8.16, 26.9], [-0.02, 6.68, 39.09], [-8.44, 10.89, 38.93], [0.96, 4.34, 38.25], [-6.7, 10.02, 37.1], [-9.16, 9.4, 36.49], [0.97, 6.19, 36.28], [-1.3, 5.46, 34.39], [-9.69, 9.66, 34.17], [1.16, 6.08, 33.55], [-7.94, 8.78, 32.41], [-8.92, 11.12, 31.78], [-0.29, 4.96, 31.57], [-7.75, 8.69, 29.64], [2.38, 5.47, 29.4], [-0.1, 4.86, 28.86], [-7.73, 10.52, 27.66], [1.66, 3.96, 26.97], [-0.08, 6.7, 26.89]], "largest_force_eV_per_A": 0.066}, "notes_on_the_results": {"warnings": ["NbAs₂ has few states at its Fermi level, which its faces, strain or doping can therefore move, and it's calculated without spin–orbit coupling."]}, "run_times": ["structure search with the learned potential PET-MAD and D3 (252 atoms): 355 s on 16 vCPUs (AMD EPYC).", "r²SCAN+rVV10 potentials and edges of a bulk crystal in our DFT code (2 atoms): 6 s on 16 vCPUs (Intel Xeon).", "HSE06 band edges of a bulk crystal in our DFT code (2 atoms): 4 s on 16 vCPUs (AMD EPYC).", "r²SCAN+rVV10 relaxation of a slab in our DFT code, 3 runs (72 to 252 atoms): 253 to 2,128 s each on 16 vCPUs (Intel Xeon).", "r²SCAN+rVV10 single point of a slab in our DFT code (252 atoms): 841 s on 60 vCPUs (AMD EPYC).", "r²SCAN+rVV10 single point of a slab in our DFT code, 2 runs (72 to 180 atoms): 303 to 402 s each on 16 vCPUs (AMD EPYC, Intel Xeon)."]}